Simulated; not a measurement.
{"material": "Fdd2 Sr₃P₄(100) on P4/nmm ThOTe(001)", "family": "junctions of semiconductors and insulators", "design": {"substrate": "ThOTe", "film": "Sr3P4", "fit": 1}, "method": "One abrupt interface between two stoichiometric slabs in vacuum, at 0 K, with the film strained to the substrate. Indices are on the axes of each space group's standard setting. Each crystal was relaxed beforehand in r²SCAN+rVV10 in VASP. The learned potential PET-MAD ranked its faces and endings, and with D3 chose the arrangement, and but for magnetic metals and some other magnets set the film's thinning and inner displacements and each slab's far face, which DFT holds as they are. r²SCAN+rVV10 in our DFT code (PAW, 480 eV, dipole correction) relaxed up to 6 Å on each side of the interface, and the same atoms of each slab alone, for up to three pairs of endings. The values are those of the pair with the highest work of separation less the cost of its two cuts, which is the potential's less what the bare slabs gain in DFT. That pair's bare film is then compared, by its shape, with a table, made once beforehand, of the substrates that this library's calculations relaxed for the same cut of its face. Here the most like of them lies clearly above the lowest in a cell that tiles this one, of those with no more paired anions. So the film is also started from that lowest slab, strained to fit, and relaxed and run in the same way as the search's. It ends 0.41 J/m² lower, so the work of separation, the film's bare levels and the dipole are that film's. The field that carries the film's band edges to the interface in the joined cell is still fitted with the search's own film. Band edges are those of the unstrained bulk crystals in HSE06, plus any spin–orbit shift, lined up by the atoms' potentials in each slab's middle, and followed to the interface along any field there. The spin–orbit shifts of ThOTe and Sr₃P₄ are from r²SCAN in VASP.", "check_against_measurements": {"summary": "The valence offsets were compared with published measurements on 103 pairs, whatever face was measured, and the conduction offsets on 40, many of them derived from measured gaps. They were 0.91 and 0.93 eV off (root mean square). Half of the valence offsets were within 0.38 eV, but 19 missed by over 1 eV, and the worst by 3.9 eV. Sorted afterwards, those with a face that is said to be made neutral by a partly filled plane, or with a warning of a field, did no better than predicting no change, and those with a gap of over 6 eV were about 1.2 eV off. The work and the dipole are unchecked. About a fifth of the library was added after this comparison: most of its magnets, ordered alloys and semimetals, every crystal of over 24 atoms, and those with Pr, Nd or a noble gas.", "properties": {"valence offset": {"bar": "missed, with a mean error in a change of 0.92 eV, against a bar of 0.35 and 1.76 for predicting no change", "least_change_taken_as_resolved": "0.95 eV"}, "conduction offset": {"bar": "missed, with a mean error in a change of 0.70 eV, against a bar of 0.35 and 1.42 for predicting no change", "least_change_taken_as_resolved": "0.95 eV"}}}, "known_limit": "Our DFT code often warns that a k-mesh, which is shifted off Γ, lacks the crystal's symmetry. For 107 bulk crystals with that warning, the HSE06 gaps were within 0.1 eV of VASP's. Its effect on the slabs is untested.", "warnings": ["Nothing tests how far the two crystals would react in time, or whether this interface could be grown. Other faces, endings or oxygen contents can give very different values."], "caution": "Some of these results are doubtful; see the notes after them.", "substrate": {"formula": "ThOTe", "space_group": "P4/nmm", "lattice_lengths_A": [4.131, 4.131, 7.666], "face": "(001)", "cells_in_the_ending": 1, "outer_planes_before_relaxing": "Te, Th at 1.5 Å, O₂ at 2.8 Å", "on_the_relaxed_bare_face": "each element's outermost atom lies at a depth of 0.0 Å for Te, 1.6 Å for Th and 2.9 Å for O", "hse06_gap_eV": 0.54, "r2scan_rvv10_gap_without_spin_orbit_coupling_eV": 0.61, "spin_orbit_coupling_included": true, "bare_ionisation_energy_eV": 5.44, "bare_electron_affinity_eV": 4.9}, "film": {"formula": "Sr3P4", "space_group": "Fdd2", "lattice_lengths_A": [14.271, 17.356, 5.837], "face": "(100)", "cells_in_the_ending": 1, "outer_planes_before_relaxing": "P, P at 1.1 Å, Sr₃ at 2.3 Å (the cut goes through a plane of P₂, and leaves it partly filled, with P)", "on_the_relaxed_bare_face": "each element's outermost atom lies at a depth of 0.0 Å for P and 0.8 Å for Sr", "note": "The lattice lengths are the unstrained crystal's, and the bare levels the strained film's.", "hse06_gap_eV": 1.5, "r2scan_rvv10_gap_without_spin_orbit_coupling_eV": 1.08, "spin_orbit_coupling_included": true, "bare_ionisation_energy_eV": 4.84, "bare_electron_affinity_eV": 3.34}, "fit": "1 cell of Sr₃P₄(100) on 3 of ThOTe(001), with [001] along [110], in 51.2 Å² and 103 atoms; the film is strained by +1.0% and +0.1% in the plane and −0.3% along its normal", "values": {"valence_offset_eV": null, "conduction_offset_eV": null, "work_of_separation_J_per_m2": 0.31, "shortest_distance_across_A": 2.52, "interface_dipole_eV": null, "alignment": null}, "standard_errors": {}, "definitions": {"valence_offset_eV": "The film's valence edge less the substrate's.", "conduction_offset_eV": "The film's conduction edge less the substrate's.", "work_of_separation_J_per_m2": "The energy to part the interface into two relaxed slabs, with the film still strained.", "shortest_distance_across_A": "The shortest distance between an atom of the substrate and one of the film.", "interface_dipole_eV": "How far joining raises the film's levels against the substrate's, from where a common vacuum level puts them."}, "search": ["the learned potential PET-MAD, with D3's dispersion, relaxed 32 placings, and has a work of separation of 0.73 J/m² for this one, against its own bare slabs", "ThOTe ends, before relaxing and in one cell of its face, in Te, Th at 1.5 Å, O₂ at 2.8 Å", "Sr₃P₄ ends, before relaxing and in one cell of its face, in P, P at 1.1 Å, Sr₃ at 2.3 Å (the cut goes through a plane of P₂, and leaves it partly filled, with P)"], "other_endings": [], "bonding": "shortest distance across 2.52 Å (P–Te, the film's atom first); contacts within 1.17 times their covalent radii and 0.7 Å of both atoms' shortest: P–Te 2.0 per nm² at 2.52 Å, P–Th 7.8 per nm² at 3.04–3.18 Å, Sr–Te 5.9 per nm² at 3.20–3.74 Å", "structure": {"cell_A": [[4.131, 4.131, 0.0], [-8.261, 4.131, 0.0], [0.0, 0.0, 60.48]], "symbols": "Te Th O O Th Te Te Th O O Th Te Te Th O O Th Te Te Th O O Th Te Te Th O O Th Te Te Th O O Th Te Te Th O O Th Te Te Th O O Th Te Te Th O O Th Te P P Sr Sr Sr P P P P Sr Sr Sr P P P P Sr Sr Sr P P P P Sr Sr Sr P P P P Sr Sr Sr P P P P Sr Sr Sr P P P P Sr Sr Sr P P", "substrate_atoms": 54, "positions_from_the_learned_potential_A": [[-2.07, 4.13, 6.65], [-4.13, 6.2, 8.2], [-4.13, 4.13, 9.44], [-2.07, 6.2, 9.44], [-2.07, 4.13, 10.71], [-4.13, 6.2, 12.18], [-2.07, 4.13, 14.3], [-4.13, 6.2, 15.79], [-4.13, 4.13, 17.07], [-2.07, 6.2, 17.07], [-2.07, 4.13, 18.35], [-4.13, 6.2, 19.84], [-2.07, 4.13, 21.97], [-4.13, 6.22, 23.34], [-4.15, 4.13, 24.69], [-2.05, 6.22, 24.66], [-2.1, 4.14, 25.77], [-3.82, 6.14, 27.55], [-6.2, 4.13, 6.65], [-0.0, 2.06, 8.2], [-4.13, 8.26, 9.44], [2.06, 2.07, 9.44], [-6.2, 4.13, 10.71], [-0.0, 2.07, 12.18], [-6.2, 4.13, 14.3], [-0.0, 2.07, 15.79], [0.0, 0.0, 17.07], [2.07, 2.07, 17.07], [-6.2, 4.13, 18.35], [-0.0, 2.07, 19.84], [-6.2, 4.13, 21.97], [-0.0, 2.05, 23.34], [0.02, 0.07, 24.82], [-6.17, 6.2, 24.74], [-6.14, 4.16, 25.91], [-1.17, 2.13, 28.06], [2.06, 4.13, 6.65], [-0.0, 6.2, 8.2], [-0.0, 4.13, 9.44], [-2.07, 2.07, 9.44], [2.06, 4.13, 10.71], [0.0, 6.2, 12.18], [2.07, 4.13, 14.3], [0.0, 6.2, 15.79], [-0.0, 4.13, 17.07], [-2.07, 2.07, 17.07], [2.07, 4.13, 18.35], [0.0, 6.2, 19.84], [2.07, 4.13, 21.97], [-0.01, 6.19, 23.31], [0.0, 4.06, 24.75], [-2.09, 2.04, 24.7], [2.05, 4.11, 25.86], [-0.22, 6.05, 27.61], [-3.33, 6.42, 53.83], [-4.69, 7.64, 52.72], [-2.31, 1.29, 51.61], [-6.17, 4.99, 52.58], [-2.47, 5.67, 51.23], [-4.16, 8.03, 50.46], [-4.21, 3.4, 50.51], [0.16, 1.96, 50.01], [-0.09, 5.67, 49.29], [2.08, 3.64, 48.22], [-2.09, 3.59, 48.18], [-6.25, 3.8, 48.18], [-0.02, 5.7, 47.06], [-4.29, 5.78, 46.9], [-2.22, 1.65, 45.95], [-6.22, 5.7, 45.79], [-0.04, 3.69, 44.67], [-4.19, 7.78, 44.64], [-4.15, 3.65, 44.62], [-6.24, 5.72, 43.49], [-2.07, 5.59, 43.34], [2.07, 3.53, 42.38], [-2.12, 3.66, 42.24], [-0.02, 1.58, 41.11], [-0.06, 5.72, 41.08], [-4.17, 5.75, 41.06], [-2.09, 3.63, 39.94], [-6.35, 3.71, 39.79], [-0.16, 3.72, 38.83], [-4.16, 7.77, 38.67], [-2.11, 1.62, 37.55], [-6.26, 5.72, 37.53], [-2.08, 5.71, 37.5], [-4.18, 7.79, 36.37], [-4.13, 3.53, 36.23], [0.0, 1.46, 35.26], [-0.05, 5.72, 35.12], [2.08, 3.65, 34.05], [-2.14, 3.66, 34.02], [-6.25, 3.66, 33.95], [-0.06, 5.72, 32.81], [-4.14, 5.83, 32.51], [-2.25, 1.63, 31.73], [-6.28, 5.67, 31.78], [-0.0, 3.54, 30.66], [3.49, 3.59, 30.23], [-3.91, 3.75, 30.3], [-6.45, 4.98, 29.7], [1.44, 2.28, 28.07]], "relaxed_positions_A": [[-2.07, 4.13, 6.65], [-4.13, 6.2, 8.2], [-4.13, 4.13, 9.44], [-2.07, 6.2, 9.44], [-2.07, 4.13, 10.71], [-4.13, 6.2, 12.18], [-2.07, 4.13, 14.3], [-4.13, 6.2, 15.79], [-4.13, 4.13, 17.07], [-2.07, 6.2, 17.07], [-2.07, 4.13, 18.35], [-4.13, 6.2, 19.84], [-2.07, 4.13, 21.97], [-4.14, 6.21, 23.46], [-4.15, 4.15, 24.75], [-2.07, 6.21, 24.71], [-2.06, 4.12, 25.96], [-4.1, 6.25, 27.54], [-6.2, 4.13, 6.65], [-0.0, 2.06, 8.2], [-4.13, 8.26, 9.44], [2.06, 2.07, 9.44], [-6.2, 4.13, 10.71], [0.0, 2.07, 12.18], [-6.2, 4.13, 14.3], [0.0, 2.07, 15.79], [0.0, 0.0, 17.07], [2.07, 2.07, 17.07], [-6.2, 4.13, 18.35], [0.0, 2.07, 19.84], [-6.2, 4.13, 21.97], [-0.01, 2.08, 23.44], [-0.02, 0.01, 24.69], [-6.22, 6.23, 24.76], [-6.24, 4.18, 25.97], [-1.07, 1.44, 29.33], [2.06, 4.13, 6.65], [-0.0, 6.2, 8.2], [0.0, 4.13, 9.44], [-2.07, 2.07, 9.44], [2.06, 4.13, 10.71], [0.0, 6.2, 12.18], [2.07, 4.13, 14.3], [0.0, 6.2, 15.79], [0.0, 4.13, 17.07], [-2.07, 2.07, 17.07], [2.07, 4.13, 18.35], [0.0, 6.2, 19.84], [2.07, 4.13, 21.97], [-0.02, 6.2, 23.43], [-0.02, 4.16, 24.74], [-2.13, 2.07, 24.71], [2.08, 4.2, 26.06], [-0.14, 6.22, 27.62], [-2.47, 5.82, 54.64], [-3.83, 7.03, 53.52], [-1.46, 0.68, 52.41], [-5.32, 4.38, 53.38], [-1.61, 5.06, 52.03], [-3.31, 7.42, 51.26], [-3.35, 2.8, 51.31], [1.02, 1.35, 50.81], [0.76, 5.06, 50.09], [2.94, 3.03, 49.03], [-1.24, 2.98, 48.99], [-5.4, 3.19, 48.98], [0.83, 5.09, 47.86], [-3.43, 5.17, 47.71], [-1.37, 1.04, 46.75], [-5.37, 5.09, 46.59], [0.82, 3.08, 45.47], [-3.34, 7.18, 45.45], [-3.29, 3.04, 45.42], [-5.39, 5.11, 44.29], [-1.21, 4.98, 44.15], [2.92, 2.92, 43.19], [-1.26, 3.05, 43.04], [0.84, 0.97, 41.92], [0.79, 5.11, 41.89], [-3.32, 5.14, 41.86], [-1.24, 3.02, 40.74], [-5.5, 3.11, 40.59], [0.7, 3.11, 39.63], [-3.3, 7.16, 39.48], [-1.25, 1.01, 38.35], [-5.4, 5.11, 38.33], [-1.23, 5.1, 38.31], [-3.32, 7.18, 37.18], [-3.28, 2.92, 37.03], [0.86, 0.86, 36.07], [0.8, 5.11, 35.92], [2.96, 3.03, 34.77], [-1.31, 3.07, 34.75], [-5.4, 3.06, 34.75], [0.79, 5.08, 33.61], [-3.2, 5.19, 33.28], [-1.41, 1.05, 32.48], [-5.38, 5.06, 32.58], [0.91, 2.95, 31.33], [4.69, 3.07, 30.97], [-3.48, 3.02, 31.16], [-5.49, 5.02, 30.38], [-0.05, 2.08, 27.12]], "largest_force_eV_per_A": 0.036}, "notes_on_the_results": {"warnings": ["The slab of Sr₃P₄ carries a field. The values are less sure for that.", "Alone, the slab of Sr₃P₄ has states deep in its gap, as a face that isn't fully reconstructed does. Its bare levels, the dipole and the work may therefore be far from a real surface's, and so may the line-up where the crystals hardly bond.", "The joined cell has rearranged, moving an atom of Te in ThOTe by 2.2 Å and an atom of P in Sr₃P₄ by 3.6 Å, and another search could end elsewhere.", "The crystals have begun to react or mix, and the values include that. These atoms have lost at least half of their shortest bonds to their own crystal, and are bonded to the other: 1 Te of ThOTe (from Th to P) and 1 P of Sr₃P₄ (from P to Te).", "Alone, the slab of Sr₃P₄ has rearranged, moving an atom of P by 2.8 Å. Its bare levels are that slab's, and the work is measured against it.", "The joined cell is the search's own, and wasn't started again from the lower bare film, so it may not be the lowest. A lower one would have a higher work, and could have another line-up and dipole.", "The comparison with measurements had each search's own bare slabs and joined cell, so it doesn't test a work that is found this way."], "why_null": "Values of valence_offset_eV, conduction_offset_eV, interface_dipole_eV and alignment that aren't known to be sound are left out."}, "run_times": ["structure search with the learned potential PET-MAD and D3 (103 atoms): 159 s on 16 vCPUs (AMD EPYC).", "r²SCAN+rVV10 potentials and edges of a bulk crystal in our DFT code, 2 runs (6 to 14 atoms): 5 to 8 s each on 16 vCPUs (AMD EPYC).", "HSE06 band edges of a bulk crystal in our DFT code, 2 runs (6 to 14 atoms): 14 to 17 s each on 16 vCPUs (AMD EPYC).", "r²SCAN+rVV10 relaxation of a slab in our DFT code, 4 runs (49 to 103 atoms): 200 to 3,081 s each on 16 vCPUs (Intel Xeon).", "r²SCAN+rVV10 single point of a slab in our DFT code, 3 runs (49 to 103 atoms): 49 to 278 s each on 16 vCPUs (Intel Xeon).", "r²SCAN+rVV10 relaxation of the film that starts from the table's slab in our DFT code (49 atoms): 57 s on 16 vCPUs (Intel Xeon).", "r²SCAN+rVV10 single point of the film that starts from the table's slab in our DFT code (49 atoms): 50 s on 16 vCPUs (Intel Xeon).", "HSE06 band edges of ThOTe, at listed points and over the zone, in our DFT code (6 atoms): 16 s on 16 vCPUs (Intel Xeon).", "HSE06 band edges of Sr₃P₄, at listed points and over the zone, in our DFT code (14 atoms): 28 s on 16 vCPUs (AMD EPYC)."]}